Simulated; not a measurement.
{"material": "amorphous Si₆₅Ta₃₅ oxynitride with 23% N", "family": "silicate, aluminate and oxynitride glasses", "design": {"Al": 0, "Mg": 0, "Sr": 0, "La": 0, "Y": 0, "Sc": 0, "Ta": 35, "Ti": 0, "nitrogen": 23}, "nominal_atomic_percent": {"Si": 22.03, "Ta": 11.86, "O": 50.9, "N": 15.21}, "method": "One small cell of this glass, which a learned potential quenched from the melt. r²SCAN in the DFT code relaxed the atoms without spin, in a cell whose volume the potential had set, and HSE06 was run on the result. A gap lies between a cell's highest filled and lowest empty levels at Γ, so tail and defect states count. The formation energy is from the elements' crystals and O₂ and N₂ molecules, with no correction. The quench is many orders of magnitude faster than any real melt's, and the glass has no hydrogen or pores, so a deposited film may be denser or lighter. This composition may crystallise, unmix or lose nitrogen when it is really melted.", "check_against_measurements": "None of these values has been checked against measurements.", "atoms_in_the_cell": {"N": 12, "O": 41, "Si": 17, "Ta": 10}, "shows_crystalline_order": false, "formation_energy_ev_per_atom": -2.436, "r2scan_gap_ev": 2.904, "hse06_gap_ev": 3.791, "relaxation": {"converged": true, "steps": 9, "energy_change_ev": -0.248, "largest_force_left_ev_per_angstrom": 0.045}, "structure_from_the_learned_potential": {"cubic_cell_side_angstrom": 10.553, "positions_angstrom": {"N": [[5.693, 7.341, 2.682], [0.557, 3.013, 1.037], [1.614, 0.006, 10.099], [3.004, 7.676, 0.681], [4.859, 9.609, 0.576], [9.428, 0.92, 5.471], [1.444, 2.882, 8.534], [1.316, 10.5, 4.23], [9.994, 8.978, 0.764], [2.066, 5.42, 6.499], [3.466, 2.783, 0.06], [10.088, 5.025, 2.826]], "O": [[7.488, 0.357, 6.892], [2.295, 5.676, 9.425], [7.355, 6.89, 4.956], [0.612, 7.933, 3.38], [4.588, 3.929, 2.613], [4.028, 3.494, 5.075], [6.885, 4.204, 9.003], [8.25, 8.277, 7.086], [6.194, 2.4, 7.346], [0.254, 2.399, 3.63], [10.324, 8.927, 5.695], [2.188, 8.012, 5.402], [9.334, 1.103, 0.385], [10.006, 9.925, 8.572], [6.517, 0.43, 9.451], [8.386, 7.401, 2.582], [6.147, 7.022, 8.047], [7.274, 5.135, 3.004], [4.304, 1.112, 6.351], [9.486, 0.164, 2.883], [4.335, 7.014, 6.259], [3.377, 5.95, 4.156], [8.492, 3.095, 1.893], [3.741, 8.131, 8.579], [1.241, 8.153, 9.419], [8.727, 3.007, 7.395], [7.484, 10.052, 1.231], [8.512, 3.452, 4.566], [2.165, 3.959, 3.061], [4.023, 0.257, 8.835], [6.31, 1.954, 4.794], [5.458, 9.306, 7.028], [5.76, 1.471, 1.244], [8.82, 5.556, 7.877], [9.197, 3.63, 9.909], [0.56, 6.352, 0.642], [2.61, 1.039, 1.922], [3.461, 9.354, 3.234], [3.974, 1.281, 3.802], [4.343, 4.152, 8.063], [6.489, 4.83, 6.511]], "Si": [[10.389, 0.889, 4.046], [8.567, 4.2, 3.11], [6.209, 0.1, 0.453], [0.305, 9.446, 9.916], [9.472, 2.711, 0.656], [1.021, 8.836, 4.701], [7.075, 6.712, 3.341], [2.739, 0.243, 3.347], [8.469, 4.101, 8.571], [4.876, 7.869, 7.484], [9.09, 10.313, 1.351], [3.547, 4.403, 3.795], [2.909, 6.566, 5.626], [1.808, 6.888, 10.333], [5.886, 3.955, 7.741], [4.719, 2.006, 5.094], [0.64, 3.653, 2.635]], "Ta": [[1.748, 2.078, 10.228], [5.574, 0.507, 7.734], [10.149, 7.043, 2.125], [7.514, 6.515, 6.827], [2.47, 4.444, 8.023], [4.162, 2.321, 1.69], [9.18, 9.894, 6.879], [3.261, 9.421, 9.889], [4.334, 8.295, 1.934], [7.969, 2.166, 5.86]]}}, "structure_relaxed_by_dft": {"cubic_cell_side_angstrom": 10.553, "positions_angstrom": {"N": [[5.68, 7.308, 2.7], [0.556, 2.982, 1.033], [1.619, 0.017, 10.045], [2.939, 7.731, 0.74], [4.842, 9.587, 0.599], [9.397, 0.884, 5.442], [1.432, 2.915, 8.588], [1.306, 10.495, 4.166], [9.992, 9.009, 0.75], [2.063, 5.43, 6.593], [3.439, 2.846, 0.081], [10.113, 5.01, 2.828]], "O": [[7.514, 0.368, 6.947], [2.358, 5.677, 9.53], [7.376, 6.813, 4.932], [0.631, 7.925, 3.368], [4.647, 3.97, 2.643], [4.029, 3.52, 5.112], [6.893, 4.208, 9.008], [8.233, 8.273, 7.009], [6.225, 2.388, 7.356], [0.269, 2.414, 3.645], [10.36, 8.947, 5.698], [2.184, 8.002, 5.402], [9.31, 1.121, 0.315], [9.99, 9.908, 8.547], [6.521, 0.43, 9.466], [8.393, 7.344, 2.565], [6.139, 7.009, 8.005], [7.292, 5.098, 2.977], [4.272, 1.135, 6.398], [9.499, 0.227, 2.82], [4.341, 7.004, 6.224], [3.286, 5.917, 4.174], [8.499, 3.067, 1.888], [3.729, 8.116, 8.548], [1.265, 8.158, 9.414], [8.743, 3.04, 7.377], [7.469, 10.08, 1.25], [8.499, 3.426, 4.555], [2.24, 3.855, 2.997], [4.064, 0.221, 8.861], [6.281, 1.94, 4.836], [5.476, 9.308, 7.017], [5.707, 1.473, 1.251], [8.803, 5.582, 7.88], [9.208, 3.677, 9.909], [0.502, 6.361, 0.613], [2.648, 1.018, 1.883], [3.52, 9.399, 3.302], [3.916, 1.361, 3.825], [4.368, 4.132, 8.053], [6.52, 4.8, 6.518]], "Si": [[10.372, 0.904, 4.025], [8.594, 4.17, 3.099], [6.183, 0.108, 0.461], [0.309, 9.459, 9.893], [9.468, 2.72, 0.631], [1.042, 8.849, 4.679], [7.065, 6.664, 3.318], [2.76, 0.268, 3.331], [8.47, 4.114, 8.566], [4.87, 7.875, 7.45], [9.075, 10.351, 1.309], [3.57, 4.386, 3.797], [2.88, 6.543, 5.656], [1.795, 6.901, 10.365], [5.907, 3.936, 7.752], [4.689, 2.016, 5.129], [0.675, 3.633, 2.621]], "Ta": [[1.754, 2.083, 10.226], [5.581, 0.502, 7.741], [10.153, 7.06, 2.113], [7.496, 6.489, 6.804], [2.499, 4.454, 8.107], [4.136, 2.365, 1.712], [9.161, 9.872, 6.858], [3.227, 9.394, 9.88], [4.324, 8.297, 1.971], [7.95, 2.176, 5.87]]}}, "run_times": ["a learned potential's quench at 7 K/ps in LAMMPS, 4 melts to a run, 4 runs (398 to 401 atoms): 5,250 to 5,423 s each on 4 vCPUs (AMD EPYC).", "a learned potential's quench of 6 small cells in LAMMPS (80 atoms): 223 s on 4 vCPUs (AMD EPYC).", "r²SCAN relaxation, 6 runs (80 to 82 atoms): 44 to 96 s each on 16 vCPUs (AMD EPYC, Intel Xeon).", "r²SCAN single point, 6 runs (80 to 82 atoms): 9 to 11 s each on 16 vCPUs (AMD EPYC).", "HSE06 single point, 6 runs (80 to 82 atoms): 19 to 72 s each on 16 vCPUs (AMD EPYC, Intel Xeon)."]}